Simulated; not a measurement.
{"material": "I4₁md NbP(103) on R-3m Bi₂Te₂Se(0001)", "family": "metals on semiconductors and insulators", "design": {"substrate": "Bi2Te2Se", "film": "NbP", "fit": 1}, "method": "One abrupt interface between two stoichiometric slabs in vacuum, at 0 K, with the film strained to the substrate. Indices are on the axes of each space group's standard setting. Each crystal was relaxed beforehand in r²SCAN+rVV10 in VASP. The learned potential PET-MAD ranked its faces and endings, and with D3 chose the arrangement, and but for magnetic metals and some other magnets set the film's thinning and inner displacements and each slab's far face, which DFT holds as they are. r²SCAN+rVV10 in our DFT code (PAW, 480 eV, dipole correction) relaxed up to 6 Å on each side of the interface, and the same atoms of each slab alone, for up to three pairs of endings. The values are those of the pair with the highest work of separation less the cost of its two cuts, which is the potential's less what the bare slabs gain in DFT. Band edges are those of the unstrained bulk crystals in HSE06, plus any spin–orbit shift, lined up by the atoms' potentials in each slab's middle, and followed to the interface along any field there. The spin–orbit shifts of Bi₂Te₂Se are HSE06's own, on that build. They're how far the whole zone's edges move, against the mean potential, when the coupling is turned on.", "check_against_measurements": {"summary": "The barriers were compared with published measurements on 249 pairs, whatever face was measured and with a pair's two barriers related by its measured gap, and were 0.45 eV off for electrons and 0.53 for holes (root mean square), with the largest misses on wide gaps. Their differences between two substrates under one metal beat predicting none, though for electrons only narrowly without the gaps of over 5 eV, but those between two metals on one substrate didn't: they were 0.44 eV off against 0.38, though 70% of those measured at 0.2 eV or more had the right sign. The works were compared with those of 62 pairs, mostly from liquid drops on ceramics or glass and then raised by 28% (the median by which the solid metals' calculated surface energies exceed their liquids' measured surface tensions), and were 0.76 J/m² too high on average, most of all on nitrides, SiC and diamond, and their differences were worse than predicting none (1.04 against 0.54 J/m²). The dipole is unchecked. Where two metals' barriers were calculated to differ by 0.65 eV or more, the measured difference was typically a third of that, so a ranking of metals is the calculation's, and may not hold in real contacts. The 25 electron barriers that were calculated at 0.6 eV or less, with 1.5 eV or more for holes, were 0.5 eV too low on average. About a fifth of the library was added after this comparison: most of its magnets, ordered alloys and semimetals, every crystal of over 24 atoms, and those with Pr, Nd or a noble gas. Eleven electron barriers with those metals, seven of them Cr's, were then 0.77 eV off, or 0.43 without Cr on BN, which was 2.2 eV too low. Three more were stopped unfinished.", "properties": {"electron barrier": {"bar": "missed, with an error in a change of substrate of 0.63 eV, against a bar of 0.40 and 1.31 for predicting no change", "least_change_taken_as_resolved": "0.65 eV"}, "hole barrier": {"bar": "missed, with an error in a change of substrate of 0.80 eV, against a bar of 0.40 and 1.71 for predicting no change", "least_change_taken_as_resolved": "0.8 eV"}}, "failed": {"a barrier's change between two metals on one substrate": "an error of 0.44 eV, against a bar of 0.40 and 0.38 for predicting no change", "work of separation": "an error in a change of 1.04 J/m², against a bar of 0.45 and 0.54 for predicting no change"}}, "known_limit": "Against measurements of liquid metals on crystals with a gap, this method's works of separation did worse than predicting no change. They are those of ideal, clean faces, and can be many times the measured ones, above all on diamond, SiC and nitrides. Our DFT code often warns that a k-mesh, which is shifted off Γ, lacks the crystal's symmetry. For 107 bulk crystals with that warning, the HSE06 gaps were within 0.1 eV of VASP's. Its effect on the slabs is untested.", "warnings": ["Nothing tests how far the two crystals would react in time, or whether this interface could be grown. Other faces, endings or oxygen contents can give very different values."], "caution": "Some of these results are doubtful; see the notes after them.", "substrate": {"formula": "Bi2Te2Se", "space_group": "R-3m", "lattice_lengths_A": [4.306, 4.306, 30.945], "face": "(0001)", "cells_in_the_ending": 1, "outer_planes_before_relaxing": "Te, Bi at 1.8 Å", "on_the_relaxed_bare_face": "each element's outermost atom lies at a depth of 0.0 Å for Te, 1.8 Å for Bi and 3.6 Å for Se", "hse06_gap_eV": 0.24, "r2scan_rvv10_gap_without_spin_orbit_coupling_eV": 0.54, "spin_orbit_coupling_included": true, "bare_ionisation_energy_eV": 5.41, "bare_electron_affinity_eV": 5.17}, "film": {"formula": "NbP", "space_group": "I4_1md", "lattice_lengths_A": [3.334, 3.334, 11.399], "face": "(103)", "cells_in_the_ending": 1, "outer_planes_before_relaxing": "P, NbP at 0.6 Å, Nb at 1.3 Å, P at 2.5 Å", "on_the_relaxed_bare_face": "each element's outermost atom lies at a depth of 0.0 Å for P and 0.7 Å for Nb", "note": "The lattice lengths are the unstrained crystal's, and the bare levels the strained film's.", "bare_work_function_eV": 4.98}, "fit": "5 cells of NbP(103) on 8 of Bi₂Te₂Se(0001), with [35-1] along [41-50], in 128.5 Å² and 220 atoms; the film is strained by +3.3% and −1.6% in the plane and −0.7% along its normal", "values": {"electron_barrier_eV": null, "hole_barrier_eV": null, "work_of_separation_J_per_m2": 0.49, "shortest_distance_across_A": 2.99, "interface_dipole_eV": null}, "standard_errors": {"electron_barrier_eV": null, "hole_barrier_eV": null, "interface_dipole_eV": null}, "definitions": {"electron_barrier_eV": "The substrate's conduction edge less the Fermi level.", "hole_barrier_eV": "The Fermi level less the substrate's valence edge.", "work_of_separation_J_per_m2": "The energy to part the interface into two relaxed slabs, with the film still strained.", "shortest_distance_across_A": "The shortest distance between an atom of the substrate and one of the film.", "interface_dipole_eV": "How far joining raises the film's levels against the substrate's, from where a common vacuum level puts them.", "standard_errors": "Rough allowances for tied endings, a field in a slab, charge in r²SCAN's bands or a semimetal's gap on the k-mesh. They aren't statistical, and leave out the method's own error."}, "search": ["the learned potential PET-MAD, with D3's dispersion, relaxed 32 placings, and has a work of separation of 0.69 J/m² for this one", "Bi₂Te₂Se ends, before relaxing and in one cell of its face, in Te, Bi at 1.8 Å", "NbP ends, before relaxing and in one cell of its face, in P, NbP at 0.6 Å, Nb at 1.3 Å, P at 2.5 Å"], "other_endings": [], "bonding": "shortest distance across 2.99 Å (Nb–Te, the film's atom first); contacts within 1.17 times their covalent radii and 0.7 Å of both atoms' shortest: Nb–Te 5.4 per nm² at 2.99–3.53 Å", "structure": {"cell_A": [[-2.153, 11.188, 0.0], [-10.766, -3.729, 0.0], [0.0, 0.0, 56.0]], "symbols": "Te Bi Se Bi Te Te Bi Se Bi Te Te Bi Se Bi Te Te Bi Se Bi Te Te Bi Se Bi Te Te Bi Se Bi Te Te Bi Se Bi Te Te Bi Se Bi Te Te Bi Se Bi Te Te Bi Se Bi Te Te Bi Se Bi Te Te Bi Se Bi Te Te Bi Se Bi Te Te Bi Se Bi Te Te Bi Se Bi Te Te Bi Se Bi Te Te Bi Se Bi Te Te Bi Se Bi Te Te Bi Se Bi Te Te Bi Se Bi Te Te Bi Se Bi Te Te Bi Se Bi Te Te Bi Se Bi Te Te Bi Se Bi Te Nb Nb P P Nb Nb P P Nb Nb P P Nb Nb P P Nb Nb P P Nb Nb P P Nb Nb P P Nb Nb P P Nb Nb P P Nb Nb P P Nb Nb P P Nb Nb P P Nb Nb P P Nb Nb P P Nb Nb P P Nb Nb P P Nb Nb P P Nb Nb P P Nb Nb P P Nb Nb P P Nb Nb P P Nb Nb P P Nb Nb P P Nb Nb P P Nb Nb P P", "substrate_atoms": 120, "positions_from_the_learned_potential_A": [[-8.6, 0.0, 7.55], [-6.45, 1.25, 9.31], [-8.61, 2.49, 11.16], [-4.31, 0.0, 13.0], [-6.46, 1.24, 14.76], [-8.61, 2.49, 17.86], [-4.31, 0.0, 19.62], [-6.46, 1.24, 21.47], [-8.61, 2.49, 23.31], [-6.46, 3.73, 25.07], [-6.46, 1.24, 28.18], [-8.61, 2.49, 29.93], [-8.58, -0.02, 31.89], [-6.51, 1.21, 33.7], [-8.67, 2.46, 35.4], [-10.76, 3.73, 7.55], [-8.61, 4.98, 9.31], [-10.76, 6.22, 11.16], [-6.46, 3.73, 13.0], [-8.61, 4.97, 14.76], [-10.77, 6.22, 17.86], [-6.46, 3.73, 19.62], [-8.61, 4.97, 21.47], [-10.77, 6.22, 23.31], [-8.61, 7.46, 25.07], [-8.61, 4.97, 28.18], [-10.77, 6.22, 29.93], [-10.79, 3.72, 31.72], [-8.66, 4.91, 33.57], [-10.8, 6.12, 35.42], [-4.3, 0.0, 7.55], [-2.15, 1.25, 9.31], [-4.3, 2.49, 11.16], [-0.0, 0.0, 13.0], [-2.15, 1.24, 14.76], [-4.31, 2.49, 17.86], [-0.0, 0.0, 19.62], [-2.15, 1.24, 21.47], [-4.31, 2.49, 23.31], [-2.15, 3.73, 25.07], [-2.15, 1.24, 28.18], [-4.31, 2.49, 29.93], [-4.32, 0.03, 31.8], [-2.13, 1.3, 33.57], [-4.25, 2.56, 35.42], [-6.45, 3.73, 7.55], [-4.3, 4.98, 9.31], [-6.45, 6.22, 11.16], [-2.15, 3.73, 13.0], [-4.31, 4.97, 14.76], [-6.46, 6.22, 17.86], [-2.15, 3.73, 19.62], [-4.31, 4.97, 21.47], [-6.46, 6.22, 23.31], [-4.31, 7.46, 25.07], [-4.31, 4.97, 28.18], [-6.46, 6.22, 29.93], [-6.49, 3.59, 31.87], [-4.36, 4.98, 33.54], [-6.5, 6.16, 35.29], [-8.6, 7.46, 7.55], [-6.45, 8.71, 9.31], [-6.45, -1.24, 11.16], [-4.31, 7.46, 13.0], [-6.46, 8.7, 14.76], [-6.46, -1.24, 17.86], [-4.31, 7.46, 19.62], [-6.46, 8.7, 21.47], [-6.46, -1.24, 23.31], [-4.31, -0.0, 25.07], [-6.46, 8.7, 28.18], [-6.46, -1.24, 29.93], [-8.65, 7.45, 31.8], [-6.49, 8.71, 33.62], [-6.36, -1.31, 35.72], [-10.76, -3.72, 7.55], [-8.61, -2.48, 9.31], [-10.76, -1.24, 11.16], [-8.61, 7.46, 13.0], [-8.61, -2.49, 14.76], [-10.77, -1.24, 17.86], [-8.61, 7.46, 19.62], [-8.61, -2.49, 21.47], [-10.77, -1.24, 23.31], [-8.61, -0.0, 25.07], [-8.61, -2.49, 28.18], [-10.77, -1.24, 29.93], [-10.67, -3.65, 31.87], [-8.63, -2.45, 33.7], [-10.78, -1.19, 35.4], [-2.14, 3.73, 7.55], [-10.76, 1.25, 9.31], [-2.15, 6.22, 11.16], [-8.61, 0.0, 13.0], [-10.77, 1.24, 14.76], [-2.15, 6.22, 17.86], [-8.61, 0.0, 19.62], [-10.77, 1.24, 21.47], [-2.15, 6.22, 23.31], [-10.77, 3.73, 25.07], [-10.77, 1.24, 28.18], [-2.15, 6.22, 29.93], [-2.16, 3.75, 31.72], [-10.78, 1.24, 33.58], [-2.2, 6.24, 35.33], [-4.3, 7.46, 7.55], [-2.15, 8.71, 9.31], [-4.3, 9.95, 11.16], [-10.77, 3.73, 13.0], [-2.15, 8.7, 14.76], [-4.31, 9.94, 17.86], [-10.77, 3.73, 19.62], [-2.15, 8.7, 21.47], [-4.31, 9.94, 23.31], [-2.15, 11.19, 25.07], [-2.15, 8.7, 28.18], [-4.31, 9.94, 29.93], [-4.34, 7.48, 31.77], [-2.19, 8.73, 33.54], [-4.29, 9.99, 35.28], [-8.58, -0.03, 48.4], [-5.77, -1.65, 47.99], [-11.03, -0.6, 48.45], [-8.09, -2.3, 47.62], [-10.36, 1.0, 46.39], [-7.64, -0.57, 45.7], [-5.44, -1.84, 45.63], [-10.05, -1.17, 45.06], [-8.8, 8.06, 43.81], [-9.5, 0.5, 43.2], [-7.32, -0.76, 43.18], [-6.73, 8.85, 42.56], [-8.52, -2.04, 41.32], [-7.92, 7.55, 40.71], [-9.21, 0.34, 40.7], [-6.44, -1.26, 40.11], [-10.43, -0.95, 38.83], [-7.61, -2.53, 38.31], [-7.6, 7.38, 38.21], [-8.31, -0.18, 37.79], [-6.86, 2.96, 48.4], [-4.05, 1.34, 47.99], [-9.31, 2.38, 48.45], [-6.37, 0.68, 47.62], [-8.64, 3.99, 46.39], [-5.92, 2.41, 45.7], [-3.71, 1.14, 45.63], [-8.33, 1.81, 45.06], [-4.93, -0.15, 43.81], [-7.78, 3.49, 43.2], [-5.6, 2.23, 43.18], [-2.85, 0.64, 42.56], [-6.8, 0.94, 41.32], [-4.05, -0.65, 40.71], [-7.49, 3.31, 40.71], [-4.73, 1.72, 40.09], [-8.7, 2.04, 38.83], [-5.93, 0.39, 38.31], [-3.74, -0.85, 38.21], [-6.55, 2.75, 37.75], [-5.13, 5.94, 48.4], [-2.33, 4.32, 47.99], [-7.59, 5.37, 48.45], [-4.64, 3.67, 47.62], [-6.92, 6.97, 46.39], [-4.2, 5.4, 45.7], [-1.99, 4.12, 45.63], [-6.6, 4.8, 45.06], [-3.2, 2.84, 43.81], [-6.06, 6.47, 43.2], [-3.88, 5.21, 43.18], [-1.13, 3.63, 42.56], [-5.08, 3.92, 41.33], [-2.34, 2.34, 40.71], [-5.76, 6.29, 40.71], [-3.01, 4.71, 40.07], [-6.95, 4.98, 38.86], [-4.21, 3.38, 38.26], [-2.05, 2.12, 38.21], [-4.8, 5.74, 37.74], [-10.3, -3.01, 48.4], [-9.65, 6.56, 47.99], [-1.99, 0.15, 48.45], [-11.96, 5.9, 47.62], [-1.32, 1.75, 46.39], [-11.52, 7.63, 45.7], [-9.31, 6.36, 45.63], [-3.16, 10.76, 45.06], [-10.52, 5.07, 43.81], [-0.46, 1.25, 43.2], [-11.2, 7.45, 43.18], [-8.45, 5.86, 42.56], [-12.4, 6.16, 41.33], [-9.66, 4.58, 40.71], [-10.93, -2.64, 40.71], [-10.32, 6.95, 40.09], [-1.34, -0.21, 38.86], [-11.49, 5.67, 38.26], [-9.33, 4.43, 38.21], [-9.97, -3.18, 37.75], [-3.41, 8.92, 48.4], [-11.37, 3.57, 47.99], [-5.86, 8.35, 48.45], [-2.92, 6.65, 47.62], [-5.2, 9.95, 46.39], [-2.47, 8.38, 45.7], [-11.03, 3.38, 45.63], [-4.88, 7.78, 45.06], [-1.48, 5.82, 43.81], [-4.34, 9.46, 43.2], [-2.16, 8.2, 43.18], [-10.18, 2.88, 42.56], [-3.35, 6.9, 41.33], [-11.39, 1.59, 40.7], [-4.03, 9.28, 40.71], [-12.05, 3.97, 40.07], [-5.21, 7.97, 38.87], [-2.47, 6.39, 38.24], [-11.08, 1.42, 38.2], [-3.07, 8.74, 37.74]], "relaxed_positions_A": [[-8.6, 0.0, 7.55], [-6.45, 1.25, 9.31], [-8.61, 2.49, 11.16], [-4.31, 0.0, 13.0], [-6.46, 1.24, 14.76], [-8.61, 2.49, 17.86], [-4.31, 0.0, 19.62], [-6.46, 1.24, 21.47], [-8.61, 2.49, 23.31], [-6.46, 3.73, 25.07], [-6.46, 1.24, 28.18], [-8.61, 2.49, 29.93], [-8.57, -0.03, 31.88], [-6.51, 1.24, 33.71], [-8.7, 2.47, 35.39], [-10.76, 3.73, 7.55], [-8.61, 4.98, 9.31], [-10.76, 6.22, 11.16], [-6.46, 3.73, 13.0], [-8.61, 4.97, 14.76], [-10.77, 6.22, 17.86], [-6.46, 3.73, 19.62], [-8.61, 4.97, 21.47], [-10.77, 6.22, 23.31], [-8.61, 7.46, 25.07], [-8.61, 4.97, 28.18], [-10.77, 6.22, 29.93], [-10.77, 3.73, 31.7], [-8.65, 4.92, 33.58], [-10.77, 6.12, 35.41], [-4.3, 0.0, 7.55], [-2.15, 1.25, 9.31], [-4.3, 2.49, 11.16], [0.0, 0.0, 13.0], [-2.15, 1.24, 14.76], [-4.31, 2.49, 17.86], [0.0, 0.0, 19.62], [-2.15, 1.24, 21.47], [-4.31, 2.49, 23.31], [-2.15, 3.73, 25.07], [-2.15, 1.24, 28.18], [-4.31, 2.49, 29.93], [-4.32, 0.0, 31.79], [-2.13, 1.3, 33.58], [-4.23, 2.54, 35.4], [-6.45, 3.73, 7.55], [-4.3, 4.98, 9.31], [-6.45, 6.22, 11.16], [-2.15, 3.73, 13.0], [-4.31, 4.97, 14.76], [-6.46, 6.22, 17.86], [-2.15, 3.73, 19.62], [-4.31, 4.97, 21.47], [-6.46, 6.22, 23.31], [-4.31, 7.46, 25.07], [-4.31, 4.97, 28.18], [-6.46, 6.22, 29.93], [-6.47, 3.59, 31.85], [-4.34, 4.98, 33.56], [-6.47, 6.15, 35.32], [-8.6, 7.46, 7.55], [-6.45, 8.71, 9.31], [-6.45, -1.24, 11.16], [-4.31, 7.46, 13.0], [-6.46, 8.7, 14.76], [-6.46, -1.24, 17.86], [-4.31, 7.46, 19.62], [-6.46, 8.7, 21.47], [-6.46, -1.24, 23.31], [-4.31, 0.0, 25.07], [-6.46, 8.7, 28.18], [-6.46, -1.24, 29.93], [-8.62, 7.47, 31.8], [-6.48, 8.71, 33.65], [-6.35, -1.31, 35.67], [-10.76, -3.72, 7.55], [-8.61, -2.48, 9.31], [-10.76, -1.24, 11.16], [-8.61, 7.46, 13.0], [-8.61, -2.49, 14.76], [-10.77, -1.24, 17.86], [-8.61, 7.46, 19.62], [-8.61, -2.49, 21.47], [-10.77, -1.24, 23.31], [-8.61, 0.0, 25.07], [-8.61, -2.49, 28.18], [-10.77, -1.24, 29.93], [-10.65, -3.65, 31.85], [-8.64, -2.44, 33.71], [-10.8, -1.17, 35.39], [-2.14, 3.73, 7.55], [-10.76, 1.25, 9.31], [-2.15, 6.22, 11.16], [-8.61, 0.0, 13.0], [-10.77, 1.24, 14.76], [-2.15, 6.22, 17.86], [-8.61, 0.0, 19.62], [-10.77, 1.24, 21.47], [-2.15, 6.22, 23.31], [-10.77, 3.73, 25.07], [-10.77, 1.24, 28.18], [-2.15, 6.22, 29.93], [-2.16, 3.73, 31.7], [-10.78, 1.25, 33.58], [-2.18, 6.23, 35.32], [-4.3, 7.46, 7.55], [-2.15, 8.71, 9.31], [-4.3, 9.95, 11.16], [-10.77, 3.73, 13.0], [-2.15, 8.7, 14.76], [-4.31, 9.94, 17.86], [-10.77, 3.73, 19.62], [-2.15, 8.7, 21.47], [-4.31, 9.94, 23.31], [-2.15, 11.19, 25.07], [-2.15, 8.7, 28.18], [-4.31, 9.94, 29.93], [-4.33, 7.47, 31.74], [-2.18, 8.73, 33.56], [-4.26, 9.98, 35.32], [-8.58, -0.02, 48.46], [-5.78, -1.64, 48.05], [-11.04, -0.59, 48.5], [-8.09, -2.3, 47.67], [-10.37, 1.01, 46.45], [-7.65, -0.57, 45.76], [-5.44, -1.84, 45.69], [-10.05, -1.17, 45.11], [-8.81, 8.06, 43.87], [-9.51, 0.51, 43.25], [-7.33, -0.75, 43.24], [-6.72, 8.85, 42.62], [-8.53, -2.04, 41.38], [-7.92, 7.55, 40.76], [-9.21, 0.34, 40.75], [-6.46, -1.25, 40.15], [-10.43, -0.94, 38.89], [-7.62, -2.53, 38.32], [-7.63, 7.36, 38.26], [-8.31, -0.18, 37.76], [-6.86, 2.96, 48.46], [-4.06, 1.34, 48.05], [-9.32, 2.39, 48.5], [-6.37, 0.69, 47.67], [-8.65, 3.99, 46.45], [-5.92, 2.42, 45.76], [-3.72, 1.14, 45.69], [-8.33, 1.82, 45.11], [-4.93, -0.14, 43.87], [-7.79, 3.49, 43.25], [-5.61, 2.23, 43.24], [-2.85, 0.64, 42.62], [-6.81, 0.93, 41.38], [-4.05, -0.65, 40.76], [-7.49, 3.31, 40.75], [-4.74, 1.72, 40.14], [-8.72, 2.03, 38.89], [-5.94, 0.4, 38.32], [-3.73, -0.81, 38.26], [-6.54, 2.73, 37.77], [-5.14, 5.95, 48.46], [-2.33, 4.32, 48.05], [-7.59, 5.37, 48.5], [-4.65, 3.67, 47.67], [-6.93, 6.98, 46.45], [-4.2, 5.4, 45.76], [-2.0, 4.13, 45.69], [-6.61, 4.8, 45.11], [-3.21, 2.84, 43.87], [-6.06, 6.48, 43.25], [-3.88, 5.22, 43.24], [-1.13, 3.63, 42.62], [-5.08, 3.92, 41.38], [-2.34, 2.33, 40.77], [-5.76, 6.3, 40.75], [-3.01, 4.71, 40.13], [-6.98, 4.98, 38.9], [-4.22, 3.38, 38.31], [-2.04, 2.15, 38.27], [-4.78, 5.72, 37.81], [-10.31, -3.0, 48.46], [-9.65, 6.56, 48.05], [-1.99, 0.15, 48.5], [-11.97, 5.91, 47.67], [-1.33, 1.76, 46.45], [-11.52, 7.64, 45.76], [-9.32, 6.37, 45.69], [-3.16, 10.77, 45.11], [-10.53, 5.08, 43.87], [-0.47, 1.26, 43.25], [-11.2, 7.45, 43.24], [-8.45, 5.87, 42.62], [-12.4, 6.16, 41.38], [-9.66, 4.57, 40.77], [-10.93, -2.64, 40.75], [-10.32, 6.96, 40.14], [-1.35, -0.19, 38.9], [-11.5, 5.68, 38.31], [-9.35, 4.41, 38.27], [-9.95, -3.17, 37.77], [-3.42, 8.93, 48.46], [-11.38, 3.58, 48.05], [-5.87, 8.36, 48.5], [-2.93, 6.65, 47.67], [-5.2, 9.96, 46.45], [-2.48, 8.38, 45.76], [-11.04, 3.38, 45.69], [-4.89, 7.78, 45.11], [-1.49, 5.82, 43.87], [-4.34, 9.46, 43.25], [-2.16, 8.2, 43.24], [-10.17, 2.88, 42.62], [-3.36, 6.9, 41.38], [-11.38, 1.59, 40.76], [-4.04, 9.29, 40.75], [-12.05, 3.97, 40.13], [-5.24, 7.99, 38.9], [-2.49, 6.4, 38.3], [-11.09, 1.42, 38.27], [-3.04, 8.73, 37.81]], "largest_force_eV_per_A": 0.024}, "notes_on_the_results": {"warnings": ["Spin–orbit coupling may close or invert Bi₂Te₂Se's gap, so its edges may be out by a few tenths of an eV.", "The Fermi level has reached r²SCAN's own conduction band, whose carriers hold it back, so the barriers are less sure. The edges are read just behind the relaxed atoms.", "The comparison with measurements had no search of the whole zone, and took every spin–orbit shift from r²SCAN, so it doesn't test how the edges of Bi₂Te₂Se are found here."], "why_null": "Values of electron_barrier_eV, hole_barrier_eV and interface_dipole_eV that aren't known to be sound are left out."}, "run_times": ["structure search with the learned potential PET-MAD and D3 (220 atoms): 303 s on 16 vCPUs (AMD EPYC).", "r²SCAN+rVV10 potentials and edges of a bulk crystal in our DFT code (5 atoms): 8 s on 16 vCPUs (AMD EPYC).", "HSE06 band edges of a bulk crystal in our DFT code (5 atoms): 10 s on 16 vCPUs (AMD EPYC).", "r²SCAN+rVV10 relaxation of a slab in our DFT code, 3 runs (100 to 220 atoms): 168 to 1,950 s each on 16 vCPUs (Intel Xeon).", "r²SCAN+rVV10 single point of a slab in our DFT code, 3 runs (100 to 220 atoms): 36 to 771 s each on 16 vCPUs (Intel Xeon).", "HSE06 band edges of Bi₂Te₂Se, at listed points and over the zone, in our DFT code (5 atoms): 17 s on 16 vCPUs (Intel Xeon).", "HSE06 band edges of Bi₂Te₂Se over the zone, without and with spin–orbit coupling, each started from r²SCAN, in our DFT code (5 atoms): 172 s on 16 vCPUs (Intel Xeon)."]}